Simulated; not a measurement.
{"material": "F-43m AlAs(111)A on P-3m1 La₂O₂S(0001)", "family": "junctions of semiconductors and insulators", "design": {"substrate": "La2O2S", "film": "AlAs", "fit": 1}, "method": "One abrupt interface between two stoichiometric slabs in vacuum, at 0 K, with the film strained to the substrate. Each crystal was relaxed beforehand in r²SCAN+rVV10 in VASP. The learned potential PET-MAD ranked its faces and endings, and with D3 chose the arrangement, and but for a ferromagnet set the film's thinning and inner displacements and each slab's far face, which DFT holds as they are. r²SCAN+rVV10 in our DFT code (PAW, 480 eV, dipole correction) relaxed up to 6 Å on each side of the interface, and the same atoms of each slab alone, for up to three pairs of endings. The values are those of the pair with the highest work of separation less what its two cuts cost in the potential. Band edges are those of the unstrained bulk crystals in HSE06, plus any spin–orbit shift from r²SCAN in VASP, lined up by the atoms' potentials in each slab's middle, and followed to the interface along any field there.", "check_against_measurements": {"summary": "The valence offsets were compared with published measurements on 103 pairs, whatever face was measured, and the conduction offsets on 40, many of them derived from measured gaps. They were 0.91 and 0.93 eV off (root mean square). Half of the valence offsets were within 0.38 eV, but 19 missed by over 1 eV, and the worst by 3.9 eV. Sorted afterwards, those with a face that is said to be made neutral by a partly filled plane, or with a warning of a field, did no better than predicting no change, and those with a gap of over 6 eV were about 1.2 eV off. The work and the dipole are unchecked. About a fifth of the library was added after this comparison: most of its magnets, ordered alloys and semimetals, every crystal of over 24 atoms, and those with Pr, Nd or a noble gas.", "properties": {"valence offset": {"bar": "missed, with a mean error in a change of 0.92 eV, against a bar of 0.35 and 1.76 for predicting no change", "least_change_taken_as_resolved": "0.95 eV"}, "conduction offset": {"bar": "missed, with a mean error in a change of 0.70 eV, against a bar of 0.35 and 1.42 for predicting no change", "least_change_taken_as_resolved": "0.95 eV"}}}, "known_limit": "Where a line on other endings gives only their values, their warnings weren't printed. Such an ending may have a field, charge in its bands, next to no gap or rearranged atoms, as about half of those in a test of junctions did. Our DFT code often warns that a k-mesh, which is shifted off Γ, lacks the crystal's symmetry. For 107 bulk crystals with that warning, the HSE06 gaps were within 0.1 eV of VASP's. Its effect on the slabs is untested.", "warnings": ["AlAs's bare levels, and so the dipole, are those of its partly filled plane, and may be far from a real surface's.", "Nothing tests whether the two crystals would react, or whether this interface could be grown. Other faces, endings or oxygen contents can give very different values."], "substrate": {"formula": "La2O2S", "space_group": "P-3m1", "lattice_lengths_A": [4.042, 4.042, 6.931], "face": "(0001)", "cells_in_the_ending": 1, "outer_planes_before_relaxing": "O, La at 0.6 Å, S at 2.6 Å", "hse06_gap_eV": 4.08, "spin_orbit_coupling_included": true, "bare_ionisation_energy_eV": 5.58, "bare_electron_affinity_eV": 1.5}, "film": {"formula": "AlAs", "space_group": "F-43m", "lattice_lengths_A": [5.667, 5.667, 5.667], "face": "(111)A", "cells_in_the_ending": 4, "outer_planes_before_relaxing": "Al₃, As₄ at 0.8 Å", "hse06_gap_eV": 1.98, "spin_orbit_coupling_included": true, "bare_ionisation_energy_eV": 5.07, "bare_electron_affinity_eV": 3.09}, "fit": "4 cells of AlAs(111)A on 4 of La₂O₂S(0001), with [1-10] along [11-20], in 56.6 Å² and 116 atoms; the film is strained by +0.9% and +0.9% in the plane and −0.3% along its normal", "values": {"valence_offset_eV": 2.46, "conduction_offset_eV": 0.35, "work_of_separation_J_per_m2": 1.83, "shortest_distance_across_A": 1.84, "interface_dipole_eV": 1.94, "alignment": "staggered (type II), with the lower conduction edge in La₂O₂S and the higher valence edge in AlAs"}, "standard_errors": {}, "definitions": {"valence_offset_eV": "The film's valence edge less the substrate's.", "conduction_offset_eV": "The film's conduction edge less the substrate's.", "work_of_separation_J_per_m2": "The energy to part the interface into two relaxed slabs, with the film still strained.", "shortest_distance_across_A": "The shortest distance between an atom of the substrate and one of the film.", "interface_dipole_eV": "How far joining raises the film's levels against the substrate's, from where a common vacuum level puts them."}, "search": ["the learned potential PET-MAD, with D3's dispersion, relaxed 32 placings of 2 pairs of endings, and has a work of separation of 1.96 J/m² for this one", "La₂O₂S ends, before relaxing and in one cell of its face, in O, La at 0.6 Å, S at 2.6 Å", "AlAs(111)A is made neutral by a partly filled outer plane, and ends, before relaxing and in 4 cells of its face, in Al₃, As₄ at 0.8 Å"], "other_endings": ["in the same DFT with AlAs ending in As, Al₄ at 2.5 Å, which ranks 0.48 J/m² behind: valence offset +1.34 eV, conduction offset −0.76 eV, dipole +1.83 eV and work of separation 1.44 J/m²"], "bonding": "shortest distance across 1.84 Å (Al–O, the film's atom first); contacts within 1.17 times their covalent radii and 0.7 Å of both atoms' shortest: Al–O 5.3 per nm² at 1.84 Å, As–La 7.1 per nm² at 3.04–3.14 Å", "structure": {"cell_A": [[8.085, 0.0, 0.0], [-4.042, 7.002, 0.0], [0.0, 0.0, 56.0]], "symbols": "O La S La O O La S La O O La S La O O La S La O O La S La O O La S La O O La S La O O La S La O O La S La O O La S La O O La S La O O La S La O Al As As As As Al Al Al Al As As As As Al Al Al Al As As As As Al Al Al Al As As As As Al Al Al Al As As As As Al Al Al Al As As As As Al Al Al Al As As As As Al Al Al", "substrate_atoms": 60, "positions_from_the_learned_potential_A": [[-0.01, 2.33, 6.94], [2.02, 1.16, 7.51], [8.08, 0.0, 9.48], [-0.01, 2.33, 11.43], [2.02, 1.17, 12.07], [-0.0, 2.33, 13.85], [2.02, 1.17, 14.48], [0.0, 0.0, 16.42], [-0.0, 2.33, 18.36], [2.02, 1.17, 19.0], [-0.0, 2.33, 20.78], [2.02, 1.17, 21.39], [8.08, 0.0, 23.39], [-0.0, 2.42, 25.28], [2.04, 1.18, 25.98], [-2.03, 5.83, 6.94], [-0.01, 4.66, 7.51], [6.06, 3.5, 9.48], [-2.03, 5.83, 11.43], [-0.0, 4.67, 12.07], [-2.02, 5.83, 13.85], [-0.0, 4.67, 14.48], [6.06, 3.5, 16.42], [-2.02, 5.83, 18.36], [-0.0, 4.67, 19.0], [-2.02, 5.83, 20.78], [-0.0, 4.67, 21.39], [6.02, 3.48, 23.35], [-1.95, 5.79, 25.28], [0.0, 4.67, 25.53], [4.04, 2.33, 6.94], [6.06, 1.16, 7.51], [4.04, 0.0, 9.48], [4.04, 2.33, 11.43], [6.06, 1.17, 12.07], [4.04, 2.33, 13.85], [6.06, 1.17, 14.48], [4.04, -0.0, 16.42], [4.04, 2.33, 18.36], [6.06, 1.17, 19.0], [4.04, 2.33, 20.78], [6.06, 1.17, 21.39], [4.04, 0.05, 23.35], [4.04, 2.33, 25.27], [6.04, 1.18, 25.98], [2.02, 5.83, 6.94], [4.04, 4.66, 7.51], [2.02, 3.5, 9.48], [2.01, 5.83, 11.43], [4.04, 4.67, 12.07], [2.02, 5.83, 13.85], [4.04, 4.67, 14.48], [2.02, 3.5, 16.42], [2.02, 5.83, 18.36], [4.04, 4.67, 19.0], [2.02, 5.83, 20.78], [4.04, 4.67, 21.39], [2.06, 3.48, 23.35], [1.95, 5.79, 25.28], [4.04, 4.64, 25.98], [2.01, 1.17, 49.06], [3.92, 2.28, 47.88], [0.1, 2.27, 47.88], [2.01, 5.84, 48.29], [-2.03, 5.96, 47.88], [0.13, 4.75, 47.24], [3.89, 4.75, 47.24], [2.01, 1.17, 46.59], [6.05, 1.01, 47.24], [6.06, 1.17, 44.7], [2.02, 1.17, 44.29], [4.05, 4.66, 44.71], [-0.01, 4.66, 44.7], [2.02, 3.5, 43.82], [6.06, 3.5, 43.82], [-0.0, 7.0, 43.82], [4.04, 7.0, 43.82], [4.04, 7.0, 41.36], [-0.0, 7.0, 41.36], [6.06, 3.5, 41.36], [2.02, 3.5, 41.36], [4.04, 2.33, 40.55], [-0.0, 2.33, 40.55], [2.02, 5.83, 40.55], [-2.02, 5.83, 40.55], [-2.02, 5.83, 38.1], [2.02, 5.83, 38.1], [-0.0, 2.33, 38.1], [4.04, 2.33, 38.1], [6.06, 1.16, 37.29], [2.02, 1.16, 37.29], [4.04, 4.67, 37.29], [-0.0, 4.67, 37.29], [-0.0, 4.67, 34.84], [4.04, 4.67, 34.84], [2.02, 1.16, 34.84], [6.06, 1.16, 34.84], [4.04, 7.0, 34.03], [-0.0, 7.0, 34.03], [6.06, 3.5, 34.03], [2.02, 3.5, 34.03], [2.01, 3.5, 31.59], [-2.01, 3.5, 31.59], [-0.0, 6.99, 31.59], [4.04, 7.0, 31.57], [-2.02, 5.83, 30.75], [2.02, 5.83, 30.75], [-0.0, 2.33, 30.75], [4.04, 2.33, 30.86], [4.04, 2.34, 28.43], [0.0, 2.52, 28.33], [1.87, 5.75, 28.33], [-1.86, 5.75, 28.33], [4.04, 4.77, 27.8], [1.93, 1.12, 27.8], [6.16, 1.12, 27.8]], "relaxed_positions_A": [[-0.01, 2.33, 6.94], [2.02, 1.16, 7.51], [8.08, 0.0, 9.48], [-0.01, 2.33, 11.43], [2.02, 1.17, 12.07], [0.0, 2.33, 13.85], [2.02, 1.17, 14.48], [0.0, 0.0, 16.42], [0.0, 2.33, 18.36], [2.02, 1.17, 19.0], [0.0, 2.33, 20.78], [2.02, 1.17, 21.41], [8.09, -0.0, 23.38], [0.0, 2.41, 25.29], [2.05, 1.18, 25.98], [-2.03, 5.83, 6.94], [-0.01, 4.66, 7.51], [6.06, 3.5, 9.48], [-2.03, 5.83, 11.43], [0.0, 4.67, 12.07], [-2.02, 5.83, 13.85], [0.0, 4.67, 14.48], [6.06, 3.5, 16.42], [-2.02, 5.83, 18.36], [0.0, 4.67, 19.0], [-2.02, 5.83, 20.78], [-0.0, 4.67, 21.42], [6.02, 3.47, 23.35], [-1.95, 5.8, 25.29], [0.0, 4.67, 25.5], [4.04, 2.33, 6.94], [6.06, 1.16, 7.51], [4.04, 0.0, 9.48], [4.04, 2.33, 11.43], [6.06, 1.17, 12.07], [4.04, 2.33, 13.85], [6.06, 1.17, 14.48], [4.04, 0.0, 16.42], [4.04, 2.33, 18.36], [6.06, 1.17, 19.0], [4.04, 2.33, 20.78], [6.06, 1.17, 21.41], [4.04, 0.05, 23.35], [4.04, 2.33, 25.3], [6.04, 1.18, 25.98], [2.02, 5.83, 6.94], [4.04, 4.66, 7.51], [2.02, 3.5, 9.48], [2.01, 5.83, 11.43], [4.04, 4.67, 12.07], [2.02, 5.83, 13.85], [4.04, 4.67, 14.48], [2.02, 3.5, 16.42], [2.02, 5.83, 18.36], [4.04, 4.67, 19.0], [2.02, 5.83, 20.78], [4.04, 4.67, 21.41], [2.07, 3.47, 23.35], [1.96, 5.8, 25.29], [4.04, 4.64, 25.98], [2.0, 1.17, 49.09], [3.91, 2.28, 47.91], [0.09, 2.28, 47.91], [2.0, 5.85, 48.32], [-2.04, 5.97, 47.91], [0.12, 4.75, 47.27], [3.88, 4.76, 47.27], [2.0, 1.18, 46.62], [6.04, 1.02, 47.27], [6.05, 1.18, 44.73], [2.01, 1.17, 44.32], [4.04, 4.67, 44.74], [-0.02, 4.67, 44.73], [2.01, 3.51, 43.85], [6.05, 3.51, 43.85], [-0.01, 7.01, 43.85], [4.03, 7.01, 43.85], [4.03, 7.01, 41.39], [-0.01, 7.01, 41.39], [6.05, 3.5, 41.39], [2.01, 3.5, 41.39], [4.03, 2.34, 40.58], [-0.01, 2.34, 40.58], [2.01, 5.84, 40.58], [-2.03, 5.84, 40.58], [-2.03, 5.84, 38.13], [2.01, 5.84, 38.13], [-0.01, 2.34, 38.13], [4.03, 2.34, 38.13], [6.05, 1.17, 37.32], [2.01, 1.17, 37.32], [4.03, 4.67, 37.32], [-0.01, 4.67, 37.32], [-0.01, 4.67, 34.87], [4.03, 4.67, 34.87], [2.01, 1.17, 34.87], [6.05, 1.17, 34.87], [4.03, 7.01, 34.06], [-0.01, 7.01, 34.06], [6.05, 3.51, 34.06], [2.01, 3.51, 34.06], [2.0, 3.51, 31.61], [-2.01, 3.51, 31.61], [-0.01, 6.99, 31.61], [4.04, 7.0, 31.6], [-2.03, 5.84, 30.77], [2.02, 5.84, 30.77], [-0.01, 2.33, 30.77], [4.04, 2.34, 30.9], [4.04, 2.34, 28.43], [-0.01, 2.52, 28.33], [1.86, 5.75, 28.33], [-1.85, 5.73, 28.33], [4.04, 4.78, 27.81], [1.92, 1.11, 27.81], [6.16, 1.11, 27.81]], "largest_force_eV_per_A": 0.04}, "run_times": ["structure search with the learned potential PET-MAD and D3 (116 atoms): 266 s on 16 vCPUs (AMD EPYC).", "r²SCAN+rVV10 potentials and edges of a bulk crystal in our DFT code, 2 runs (2 to 5 atoms): 4 to 5 s each on 16 vCPUs (AMD EPYC).", "HSE06 band edges of a bulk crystal in our DFT code, 2 runs (2 to 5 atoms): 6 to 8 s each on 16 vCPUs (AMD EPYC).", "r²SCAN+rVV10 relaxation of a slab in our DFT code, 5 runs (56 to 116 atoms): 27 to 138 s each on 16 vCPUs (AMD EPYC, Intel Xeon).", "r²SCAN+rVV10 single point of a slab in our DFT code, 5 runs (56 to 116 atoms): 19 to 196 s each on 16 vCPUs (AMD EPYC, Intel Xeon)."]}